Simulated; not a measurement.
{"formula": "RbPb2Cl5", "space_group": "P2_1/c", "property": "relaxed structure and ground state", "method": {"name": "PBEsol", "program": "dft", "in_general": "The crystal is relaxed with density functional theory in a plane-wave PAW code, using PBEsol, a GGA functional, with spin. DFT starts from a learned potential's guess (PET-MAD or PET-OMat) where that lies near the starting structure, and from the starting structure too where the guess goes far. A few collinear magnetic orders are tried wherever a moment survives, and the relaxation keeps the starting symmetry unless such an order lowers it. All this is at 0 K, for perfectly ordered crystals, without zero-point energy, spin–orbit coupling, a Hubbard U or long-range dispersion forces.", "caveats": ["Spin–orbit coupling, which is left out, may narrow this gap. In our tests on 186 insulators with lead, pooled over methods from PBE and r²SCAN to hybrids and G₀W₀, it took 0.3 eV off the gap in the median, and up to 1.4."]}, "structure": {"cell": {"a": 8.92, "b": 7.917, "c": 12.49, "beta": 90.13}, "sites": [["Rb", "4e", 0.0103, 0.0568, 0.3316], ["Pb", "4e", 0.2498, 0.5657, 0.4944], ["Pb", "4e", 0.4937, -0.0112, 0.676], ["Cl", "4e", 0.0394, 0.1781, 0.0763], ["Cl", "4e", 0.2798, 0.1543, 0.8125], ["Cl", "4e", 0.273, 0.6881, 0.7191], ["Cl", "4e", 0.2846, 0.5459, 0.9978], ["Cl", "4e", 0.4574, 0.1654, 0.1]], "relaxed_in": "PBEsol", "starting_structure": "a guess, made by putting other elements into another crystal's structure, and relaxing or resizing it with learned potentials", "before_relaxation": {"space_group": "P2_1/c", "cell": {"a": 9.014, "b": 8.106, "c": 12.666, "beta": 90.12}, "sites": [["Rb", "4e", 0.0114, 0.0579, 0.3317], ["Pb", "4e", 0.2475, 0.5637, 0.4949], ["Pb", "4e", 0.4895, 0.0015, 0.6751], ["Cl", "4e", 0.0392, 0.1801, 0.0738], ["Cl", "4e", 0.2688, 0.1462, 0.8108], ["Cl", "4e", 0.2717, 0.6862, 0.7178], ["Cl", "4e", 0.2874, 0.5456, 0.9974], ["Cl", "4e", 0.4582, 0.1634, 0.1008]]}}, "values": {"volume_Å3_per_atom": 27.57, "density_g_per_cm3": 5.1, "formation_energy_eV_per_atom": -1.428, "band_gap_eV": 3.52, "least_direct_gap_eV": 3.66, "magnetic_order": "none"}, "notes_on_the_results": {"notes": ["Relaxed RbPb₂Cl₅: space group P2_1/c, 32 atoms in the primitive cell, 27.57 Å³ per atom, 5.10 g/cm³", "Neighbours: Rb has 9 Cl at 3.24 to 3.72 Å. Pb1 has 7 Cl at 2.87 to 3.09 Å. Pb2 has 8 Cl at 2.88 to 3.33 Å. Cl1 has 2 Pb at 2.87 and 2.88 Å (106° apart) and 3 Rb (1 at 3.24, 1 at 3.34 and 1 at 3.72 Å). Cl2 has 3 Pb (2 at 2.88 and 1 at 3.33 Å, the nearest two 105° apart) and 2 Rb at 3.33 and 3.57 Å. Cl3 and Cl4 have 3 Pb at 2.91 to 3.14 Å and 2 Rb at 3.30 to 3.39 Å. Cl5 has 4 Pb (2 at 2.92, 1 at 2.97 and 1 at 3.08 Å).", "Formation energy: −1.428 eV per atom, from bcc Rb (space group Im-3m), fcc Pb (space group Fm-3m) and Cl₂ molecules.", "Magnetism: no moments survive from a start with parallel spins.", "Band gap (PBEsol): 3.52 eV, indirect, from Γ to a point near k = (0.04, 0.44, 0.43). The least direct gap is 3.66 eV, at a point near k = (0.04, 0.24, 0.15). Spin–orbit coupling, which is left out, may narrow this gap. In our tests on 186 insulators with lead, pooled over methods from PBE and r²SCAN to hybrids and G₀W₀, it took 0.3 eV off the gap in the median, and up to 1.4. Here k is in the reciprocal axes of the conventional cell."]}, "run_times": {"this_calculation": ["The learned potential PET-MAD, first guess at the structure, which DFT may not use (32 atoms): 14 s on 4 vCPUs (AMD EPYC).", "PBEsol single point (32 atoms, 12 k-points, spin-polarised): 25 s on 4 vCPUs (AMD EPYC).", "PBEsol single point (32 atoms, 48 k-points): 10 s on 16 vCPUs (AMD EPYC).", "PBEsol relaxation (32 atoms, 12 k-points, 6 steps): 22 s on 16 vCPUs (Intel Xeon).", "PBEsol single point with band energies, 3 runs (32 atoms, 12 k-points): from 11 s to 26 s (both of those: bands at 29 k-points) on 16 vCPUs, summing to 55 s.", "Together these used 26 vCPU-minutes."]}}